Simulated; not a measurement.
{"formula": "Ca3Cu2Zn", "space_group": "P4/mmm", "property": "plasma frequency and Fermi velocity", "method": {"name": "r²SCAN", "program": "The DFT code and BoltzTraP2 26.3.1", "known_error": "In our tests on 28 metals, its plasma frequencies missed the measured ones by 13% in the median and were mostly too high, most of all in the magnets Fe and FeSn, at 1.7 and 2.6 times the measured."}, "notes": ["BoltzTraP2 interpolated the bands from 945 irreducible k-points. The sums over the Fermi surface are at 300 K, without spin–orbit coupling. The plasma frequency is Drude's, unscreened. All electrons are taken to have one mean free path λ, which isn't calculated. Correlations that make electrons heavier are left out."], "structure": {"cell": {"a": 3.564, "c": 10.775}, "sites": [["Ca", "1a", 0, 0, 0], ["Ca", "2g", 0, 0, 0.3265], ["Cu", "2h", 0.5, 0.5, 0.1631], ["Zn", "1d", 0.5, 0.5, 0.5]], "relaxed_in": "r²SCAN", "starting_structure": "a guess, made by putting other elements into a structure that a learned potential had relaxed, and scaling its cell"}, "values": {"plasma_frequency_eV": 5.87, "rms_fermi_velocity_1e5_m_per_s": 6.16, "resistivity_times_mean_free_path_1e-16_ohm_m2": 10.1, "lowest_plasma_frequency_eV": 5.85, "highest_plasma_frequency_eV": 5.93, "resistivity_times_mean_free_path_along_best_axis_1e-16_ohm_m2": 10.1, "resistivity_times_mean_free_path_along_worst_axis_1e-16_ohm_m2": 10.2}, "ground_state": {"method": "r²SCAN", "program": "dft", "energy_above_hull_meV_per_atom": 96, "magnetic_order": "none"}, "notes_on_the_results": {"notes": ["The plasma frequency is 5.85 eV in the ab plane and 5.93 along c, with a root mean square of 5.87. On their own k-mesh, these sums have 0.80 states per eV and atom at the Fermi level.", "The resistivity times λ is 10.1 × 10⁻¹⁶ Ω m² in the ab plane and 10.2 along c, with a harmonic mean of 10.1."]}, "run_times": {"this_property": ["r²SCAN single point with band energies, 2 runs (6 atoms, 324 k-points): 12 s (bands at 60 k-points) and 13 s (bands at 156 k-points) on 4 vCPUs (Intel Xeon).", "r²SCAN single point with band energies, 5 runs (6 atoms, 324 k-points): from 7 s to 11 s (both of those: bands at 320 k-points) on 16 vCPUs, summing to 46 s.", "BoltzTraP2, band interpolation and Boltzmann transport, 4 runs (6 atoms, 6 bands): from 14 s (156 irreducible k-points) to 19 s (945 irreducible k-points) on 4 vCPUs (AMD EPYC), summing to 66 s.", "Together these used 18 vCPU-minutes."]}}